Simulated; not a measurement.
{"title": "Diffusion of V through IrSi, as an interstitial", "series": ["Guests in IrSi, between the sites", "V in silicides, between the sites"], "method": "Plane-wave PAW DFT in our DFT code, in a neutral periodic cell of the ideal crystal, of fixed size, at 0 K, with no zero-point energy or spin–orbit coupling. The learned potential PET-OMat-S 1.0 proposed starting structures, and gives none of the values. r²SCAN relaxed them with quicker settings: a 2×2×2 k-mesh, a smearing of 0.2 eV, coarser grids, larger cores for a host's late metals, and plane waves that fade out around 390 eV. r²SCAN's energies are single points at those structures, on a 6×6×5 mesh (interpolated from a coarser one) with that cutoff at 570 eV and a search for lower electronic and magnetic states, and are extrapolated from a smearing of 0.1 eV to none. PBEsol, RPBE and optB86b-vdW gave single points on the coarse mesh, with spin only where r²SCAN has moments and with those structures stretched to each one's own lattice, and take r²SCAN's correction for the mesh.", "search": "The potential found 19 forms and tried 66 paths between them. r²SCAN then made 23 relaxations, screened the saddles that could matter by single points, and made 11 climbing-image elastic bands, from bent starts. No saddle's vibrations were calculated. The search lets the guest push out a host atom that stays near, but adds no other defect to the ideal crystal. This is diffusion through the perfect lattice, while in a real film grain boundaries are often much faster.", "definitions": "The migration barrier is the highest saddle of the lowest path found on which the guest can travel without end, over the defect's lowest form. The highest saddle over the guest's own element is the solution energy plus the barrier. The guest comes from body-centred cubic V. A relaxation volume is by how much the defect would swell the crystal at a fixed shape (which the bulk modulus also assumes), and directions are on the conventional cell's three axes.", "known_errors": "Interstitials' barriers in compounds haven't been checked against measurements. In tests, a final mesh 1.6 times as dense moved 9 barriers by 0.01 eV on average (0.4% of their size, and 0.03 eV at most), and 21 vacancies' formation energies by 0.03 eV on average (1.4% of their size, and 0.13 eV at most). Cells of twice the size moved 14 barriers by 0.09 eV on average (3.0% of their size, and 0.39 eV at most), and 12 vacancies' formation energies by 0.07 eV on average (2.3% of their size, and 0.29 eV at most). VASP in our DFT code's place moved 7 barriers by 0.01 eV on average (0.3% of their size, and 0.02 eV at most), and 4 vacancies' formation energies by 0.01 eV on average (0.3% of their size, and 0.02 eV at most). The search can miss a lower path or form. Of 53 routes that a test searched again, twice as hard and with other potentials, 4 ended with a saddle or a resting form over 0.1 eV lower, and 2 with one that much higher, by up to 23% of the barrier. ", "host": {"name": "IrSi", "structure": "MnP type", "space_group": "Pnma (62)", "r²SCAN lattice constants, Å": [5.54, 3.259, 6.265], "r²SCAN bulk modulus, GPa": 242, "supercell": "96 sites, at least 11.61 Å from their images", "formation energy, eV per atom": {"r²SCAN": -0.73, "PBEsol": -0.73, "RPBE": -0.66, "optB86b-vdW": -0.65}, "r²SCAN mean Bader charges, e": {"Ir": -1.32, "Si": 1.32}, "r²SCAN chemical potentials, in eV from the pure elements'": {"Ir-rich": {"Ir": 0.0, "Si": -1.46}, "Si-rich": {"Ir": -1.46, "Si": 0.0}}}, "values": {"migration barrier, eV": {"r²SCAN": 1.65, "PBEsol": 1.63, "RPBE": 1.58, "optB86b-vdW": 1.67}, "solution energy, eV": {"r²SCAN": 1.54, "PBEsol": 1.84, "RPBE": 1.47, "optB86b-vdW": 1.44}, "highest saddle over the guest's own element, eV": {"r²SCAN": 3.19, "PBEsol": 3.47, "RPBE": 3.04, "optB86b-vdW": 3.12}, "directions": "That barrier is for travel in all three dimensions.", "agreement": "r²SCAN, PBEsol, RPBE and optB86b-vdW put the migration barrier from 1.58 to 1.67 eV, a spread of 5% of r²SCAN's value."}, "rates": {"about": "Each is log₁₀ of a rate in s⁻¹, as ν exp(−E/kT) with that functional's energy. ν is 5 THz, the frequency in a sine-shaped well of the limiting hop's r²SCAN height, length and mass. That leaves out the entropy and the number of equivalent hops, which can add two or more decades, and an error of 0.1 eV is 0.75 decades at 400 °C.", "one interstitial's passages over the highest saddle": {"100 °C": {"r²SCAN": -9.7, "PBEsol": -9.3, "RPBE": -8.6, "optB86b-vdW": -9.9}, "400 °C": {"r²SCAN": 0.3, "PBEsol": 0.5, "RPBE": 0.9, "optB86b-vdW": 0.2}, "800 °C": {"r²SCAN": 4.9, "PBEsol": 5.0, "RPBE": 5.3, "optB86b-vdW": 4.8}}}, "the lowest form, in r²SCAN": {"form": "The guest lies off the sites, 1.97 Å from the nearest.", "guest's nearest atoms' distances, Å": {"Si": [2.32, 2.32, 2.33, 2.39], "Ir": [2.42, 2.42, 2.61, 2.61, 2.61, 2.68]}, "guest's Bader charge, e": 1.05, "guest's Bader volume, Å³": 8.1, "guest's moment, μB": 0.73, "relaxation volume, Å³": 18.0, "atoms around the guest (x y z from it, Å)": "Si -0.06 1.92 -1.31; Si -0.06 -1.92 -1.32; Si 2.33 0.00 -0.09; Si -1.03 0.00 2.15; Ir 1.00 1.90 1.11; Ir 1.00 -1.90 1.11; Ir -1.78 -1.80 0.62; Ir -1.78 1.80 0.62; Ir 0.90 0.00 -2.45; Ir -1.84 0.00 -1.95"}, "the highest saddle, in r²SCAN": {"on a hop in which": "the guest moves 2.12 Å and an atom of Si moves 1.82 Å", "guest's nearest atoms' distances, Å": {"Si": [2.34, 2.52, 2.71], "Ir": [2.34, 2.39, 2.55, 2.56, 2.69, 2.96]}, "guest's Bader charge, e": 1.24, "guest's Bader volume, Å³": 8.8, "guest's moment, μB": 0.89, "relaxation volume, Å³": 17.9, "atoms around the guest (x y z from it, Å)": "Si -0.06 -2.18 0.85; Ir 1.15 1.11 -1.72; Ir -1.75 1.25 -1.04; Si 2.22 1.01 0.65; Ir 1.11 -0.56 2.22; Ir -1.72 -0.70 1.77; Ir 1.00 -2.07 -1.39; Si 0.07 2.70 -0.14; Ir -1.74 -2.21 -0.92; Si 2.36 -2.19 0.84; Si -0.74 1.00 3.10; Ir 1.03 2.48 2.06; Ir -1.71 2.56 1.58"}, "path": {"about": "Energies here are r²SCAN's with the quicker settings, over form A, which is the lowest with the final ones. These hops can be repeated without end, and each round advances the guest by 3.13 Å along [0 0 1] on average.", "forms": {"A": {"energy, eV": 0.0, "form": "The guest lies off the sites, 1.97 Å from the nearest."}, "B": {"energy, eV": 1.05, "form": "The guest is on a site of Si, 0.49 Å from its centre. An atom of Si (2.3 Å from the guest) lies off the sites, 2.33 Å from an atom of Si."}}, "hops": [{"from": "A", "to": "B", "in which": "an atom of Si moves 1.9 Å and the guest moves 1.82 Å", "top, eV": 1.18}, {"from": "B", "to": "A", "in which": "the guest moves 2.12 Å and an atom of Si moves 1.82 Å", "top, eV": 1.65}]}, "run_times": ["r²SCAN relaxation of the perfect supercell, in our DFT code (96 atoms): 40 s on 16 vCPUs (AMD EPYC).", "r²SCAN single points at the full cutoff, on the fine mesh with a search for lower electronic states, and on the coarse mesh, in our DFT code, 5 runs (96 to 97 atoms): 25 to 38 s each on one H100.", "single points in PBEsol, RPBE, optB86b-vdW, in our DFT code, 2 runs (96 to 97 atoms): 12 to 91 s each on one H100.", "relaxations of a reference crystal or molecule in each functional, in our DFT code, 8 runs (1 to 8 atoms): 5 to 105 s each on 8 vCPUs (AMD EPYC, AMD EPYC 9755).", "a search for forms and paths with the learned potential PET-OMat-S 1.0, which only proposes structures, 2 runs (97 atoms): 444 to 632 s each on 8 vCPUs (AMD EPYC, Intel Xeon).", "a stretch of the search for the lowest path, which is many r²SCAN relaxations and elastic bands, in our DFT code (97 atoms): 829 s on one H100."]}